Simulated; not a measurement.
{"material": "amorphous Al₄₅Si₄₄Sc₁₁ oxynitride with 30% N", "family": "silicate, aluminate and oxynitride glasses", "design": {"Al": 45, "Mg": 0, "Sr": 0, "La": 0, "Y": 0, "Sc": 11, "Ta": 0, "Ti": 0, "nitrogen": 30}, "nominal_atomic_percent": {"Al": 18.03, "Si": 17.63, "Sc": 4.41, "O": 41.95, "N": 17.98}, "method": "One small cell of this glass, which a learned potential quenched from the melt. r²SCAN in the DFT code relaxed the atoms without spin, in a cell whose volume the potential had set, and HSE06 was run on the result. A gap lies between a cell's highest filled and lowest empty levels at Γ, so tail and defect states count. The formation energy is from the elements' crystals and O₂ and N₂ molecules, with no correction. The quench is many orders of magnitude faster than any real melt's, and the glass has no hydrogen or pores, so a deposited film may be denser or lighter. This composition may crystallise, unmix or lose nitrogen when it is really melted.", "check_against_measurements": "None of these values has been checked against measurements.", "atoms_in_the_cell": {"Al": 14, "N": 14, "O": 34, "Sc": 4, "Si": 14}, "shows_crystalline_order": false, "formation_energy_ev_per_atom": -2.502, "r2scan_gap_ev": 3.248, "hse06_gap_ev": 4.334, "relaxation": {"converged": true, "steps": 11, "energy_change_ev": -0.11, "largest_force_left_ev_per_angstrom": 0.022}, "structure_from_the_learned_potential": {"cubic_cell_side_angstrom": 9.872, "positions_angstrom": {"Al": [[3.076, 7.163, 1.227], [8.436, 8.054, 4.803], [2.167, 2.535, 6.979], [7.749, 5.489, 5.703], [9.747, 3.158, 5.337], [4.533, 1.796, 8.042], [8.405, 0.887, 4.483], [1.297, 8.422, 6.039], [6.505, 3.223, 1.186], [4.025, 0.457, 5.062], [9.718, 7.062, 0.484], [7.465, 6.933, 7.983], [2.056, 8.906, 8.934], [9.533, 0.566, 7.188]], "N": [[6.248, 4.477, 5.066], [3.089, 5.281, 0.791], [4.577, 8.206, 0.846], [7.239, 4.426, 2.349], [3.55, 8.143, 8.088], [2.925, 2.898, 8.733], [7.868, 9.302, 3.393], [5.942, 2.8, 7.323], [5.392, 6.526, 3.242], [4.599, 3.802, 2.972], [5.506, 1.733, 4.76], [1.526, 6.735, 6.847], [3.705, 6.565, 5.491], [9.438, 4.885, 6.315]], "O": [[7.995, 2.419, 5.395], [7.046, 5.207, 7.863], [5.497, 3.873, 9.759], [2.418, 4.865, 3.453], [2.858, 7.481, 2.98], [8.425, 1.05, 1.272], [4.807, 8.868, 4.21], [8.188, 6.265, 4.001], [0.513, 9.44, 2.172], [1.533, 7.65, 0.253], [0.932, 9.29, 7.575], [8.743, 9.652, 5.833], [8.539, 0.815, 8.532], [3.499, 1.275, 3.427], [0.138, 1.633, 4.18], [3.694, 5.364, 7.889], [2.435, 2.787, 1.556], [0.492, 2.065, 6.748], [0.408, 2.41, 9.826], [2.356, 9.498, 5.125], [6.306, 7.954, 8.628], [9.594, 5.806, 1.679], [8.435, 8.209, 0.94], [9.678, 4.246, 3.813], [3.512, 1.428, 6.59], [7.736, 3.071, 9.6], [2.231, 0.518, 9.84], [7.666, 7.195, 6.237], [2.119, 3.82, 5.784], [5.025, 0.389, 8.864], [1.222, 4.88, 8.692], [9.181, 6.643, 8.616], [0.311, 7.716, 4.758], [5.866, 1.755, 1.932]], "Sc": [[5.984, 8.336, 2.348], [1.064, 5.755, 4.751], [1.606, 0.517, 3.438], [3.838, 4.517, 5.036]], "Si": [[6.399, 2.833, 5.675], [4.106, 7.365, 4.049], [2.821, 4.658, 9.092], [3.243, 6.773, 7.134], [4.927, 2.079, 3.198], [0.36, 5.723, 7.593], [8.802, 1.787, 9.752], [3.079, 4.224, 2.111], [5.969, 4.945, 3.363], [6.542, 3.817, 8.522], [8.701, 5.146, 2.839], [8.798, 9.45, 1.938], [4.915, 8.645, 9.095], [2.002, 2.085, 0.125]]}}, "structure_relaxed_by_dft": {"cubic_cell_side_angstrom": 9.872, "positions_angstrom": {"Al": [[3.083, 7.155, 1.233], [8.448, 8.044, 4.778], [2.157, 2.518, 6.986], [7.752, 5.51, 5.653], [9.761, 3.183, 5.331], [4.548, 1.796, 8.047], [8.438, 0.88, 4.497], [1.251, 8.46, 6.03], [6.517, 3.188, 1.196], [3.988, 0.452, 5.062], [9.715, 7.091, 0.486], [7.461, 6.936, 7.971], [2.077, 8.905, 8.919], [9.534, 0.579, 7.213]], "N": [[6.259, 4.482, 5.052], [3.079, 5.275, 0.79], [4.575, 8.21, 0.831], [7.263, 4.413, 2.344], [3.576, 8.162, 8.059], [2.921, 2.904, 8.732], [7.871, 9.32, 3.413], [5.955, 2.799, 7.328], [5.382, 6.515, 3.235], [4.624, 3.797, 2.943], [5.468, 1.755, 4.773], [1.506, 6.771, 6.863], [3.638, 6.5, 5.468], [9.44, 4.919, 6.3]], "O": [[7.992, 2.406, 5.392], [7.051, 5.205, 7.893], [5.505, 3.847, 9.771], [2.432, 4.807, 3.463], [2.853, 7.45, 2.981], [8.403, 1.06, 1.287], [4.772, 8.833, 4.273], [8.17, 6.288, 3.969], [0.509, 9.464, 2.167], [1.539, 7.66, 0.244], [0.945, 9.311, 7.588], [8.814, 9.64, 5.835], [8.526, 0.795, 8.553], [3.516, 1.239, 3.407], [0.143, 1.668, 4.165], [3.676, 5.386, 7.9], [2.449, 2.763, 1.557], [0.473, 2.087, 6.77], [0.421, 2.369, 9.85], [2.301, 9.531, 5.101], [6.326, 7.966, 8.638], [9.6, 5.826, 1.669], [8.415, 8.219, 0.983], [9.693, 4.284, 3.823], [3.503, 1.398, 6.623], [7.742, 3.057, 9.618], [2.271, 0.515, 9.828], [7.652, 7.2, 6.22], [2.118, 3.798, 5.787], [5.057, 0.406, 8.885], [1.203, 4.886, 8.69], [9.171, 6.668, 8.616], [0.317, 7.688, 4.744], [5.845, 1.721, 1.929]], "Sc": [[5.96, 8.311, 2.317], [1.134, 5.79, 4.801], [1.603, 0.559, 3.393], [3.826, 4.469, 5.012]], "Si": [[6.396, 2.84, 5.669], [4.09, 7.334, 4.054], [2.803, 4.661, 9.084], [3.223, 6.78, 7.127], [4.918, 2.078, 3.194], [0.348, 5.743, 7.601], [8.798, 1.773, 9.762], [3.092, 4.212, 2.104], [5.981, 4.935, 3.346], [6.541, 3.82, 8.532], [8.72, 5.161, 2.832], [8.792, 9.466, 1.963], [4.933, 8.661, 9.081], [2.018, 2.074, 0.12]]}}, "run_times": ["a learned potential's quench at 7 K/ps in LAMMPS, 4 melts to a run, 4 runs (399 to 402 atoms): 4,499 to 4,594 s each on 4 vCPUs (AMD EPYC).", "a learned potential's quench of 6 small cells in LAMMPS (80 atoms): 318 s on 4 vCPUs (AMD EPYC).", "r²SCAN relaxation, 6 runs (80 to 82 atoms): 16 to 58 s each on 16 vCPUs (AMD EPYC, Intel Xeon).", "r²SCAN single point, 6 runs (80 to 82 atoms): 9 to 18 s each on 16 vCPUs (AMD EPYC, Intel Xeon).", "HSE06 single point, 6 runs (80 to 82 atoms): 13 to 27 s each on 16 vCPUs (AMD EPYC, Intel Xeon)."]}